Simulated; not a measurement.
{"material": "P2/c ScNbO₄(110) on Fm-3m PbSe(110)", "family": "junctions of semiconductors and insulators", "design": {"substrate": "PbSe", "film": "ScNbO4", "fit": 1}, "method": "One abrupt interface between two stoichiometric slabs in vacuum, at 0 K, with the film strained to the substrate. Indices are on the axes of each space group's standard setting. Each crystal was relaxed beforehand in r²SCAN+rVV10 in VASP. The learned potential PET-MAD ranked its faces and endings, and with D3 chose the arrangement, and but for magnetic metals and some other magnets set the film's thinning and inner displacements and each slab's far face, which DFT holds as they are. r²SCAN+rVV10 in our DFT code (PAW, 480 eV, dipole correction) relaxed up to 6 Å on each side of the interface, and the same atoms of each slab alone, for up to three pairs of endings. The values are those of the pair with the highest work of separation less the cost of its two cuts, which is the potential's less what the bare slabs gain in DFT. Band edges are those of the unstrained bulk crystals in HSE06, plus any spin–orbit shift, lined up by the atoms' potentials in each slab's middle, and followed to the interface along any field there. The spin–orbit shifts of PbSe are HSE06's own, on that build. They're how far the whole zone's edges move, against the mean potential, when the coupling is turned on. The spin–orbit shifts of ScNbO₄ are from r²SCAN in VASP.", "check_against_measurements": {"summary": "The valence offsets were compared with published measurements on 103 pairs, whatever face was measured, and the conduction offsets on 40, many of them derived from measured gaps. They were 0.91 and 0.93 eV off (root mean square). Half of the valence offsets were within 0.38 eV, but 19 missed by over 1 eV, and the worst by 3.9 eV. Sorted afterwards, those with a face that is said to be made neutral by a partly filled plane, or with a warning of a field, did no better than predicting no change, and those with a gap of over 6 eV were about 1.2 eV off. The work and the dipole are unchecked. About a fifth of the library was added after this comparison: most of its magnets, ordered alloys and semimetals, every crystal of over 24 atoms, and those with Pr, Nd or a noble gas.", "properties": {"valence offset": {"bar": "missed, with a mean error in a change of 0.92 eV, against a bar of 0.35 and 1.76 for predicting no change", "least_change_taken_as_resolved": "0.95 eV"}, "conduction offset": {"bar": "missed, with a mean error in a change of 0.70 eV, against a bar of 0.35 and 1.42 for predicting no change", "least_change_taken_as_resolved": "0.95 eV"}}}, "known_limit": "Our DFT code often warns that a k-mesh, which is shifted off Γ, lacks the crystal's symmetry. For 107 bulk crystals with that warning, the HSE06 gaps were within 0.1 eV of VASP's. Its effect on the slabs is untested.", "warnings": ["Nothing tests how far the two crystals would react in time, or whether this interface could be grown. Other faces, endings or oxygen contents can give very different values."], "caution": "Some of these results are doubtful; see the notes after them.", "substrate": {"formula": "PbSe", "space_group": "Fm-3m", "lattice_lengths_A": [6.145, 6.145, 6.145], "face": "(110)", "cells_in_the_ending": 1, "outer_planes_before_relaxing": "PbSe, PbSe at 2.2 Å", "on_the_relaxed_bare_face": "each element's outermost atom lies at a depth of 0.0 Å for Se and 0.1 Å for Pb", "hse06_gap_eV": 0.15, "r2scan_rvv10_gap_without_spin_orbit_coupling_eV": 0.57, "spin_orbit_coupling_included": true, "bare_ionisation_energy_eV": 4.66, "bare_electron_affinity_eV": 4.5}, "film": {"formula": "ScNbO4", "space_group": "P2/c", "lattice_lengths_A": [4.818, 5.673, 5.089], "face": "(110)", "cells_in_the_ending": 1, "outer_planes_before_relaxing": "ScNbO₂, O₂ at 0.8 Å, O₂ at 2.0 Å, ScNbO₂ at 2.7 Å", "on_the_relaxed_bare_face": "each element's outermost atom lies at a depth of 0.0 Å for O, 0.6 Å for Sc and 0.7 Å for Nb", "note": "The lattice lengths are the unstrained crystal's, and the bare levels the strained film's.", "hse06_gap_eV": 5.13, "r2scan_rvv10_gap_without_spin_orbit_coupling_eV": 4.0, "spin_orbit_coupling_included": true, "bare_ionisation_energy_eV": 8.05, "bare_electron_affinity_eV": 2.92}, "fit": "2 cells of ScNbO₄(110) on 3 of PbSe(110), with [1-10] along [1-1-2], in 80.1 Å² and 186 atoms; the film is strained by +4.7% and +1.0% in the plane and −2.5% along its normal", "values": {"valence_offset_eV": -3.65, "conduction_offset_eV": 1.33, "work_of_separation_J_per_m2": 0.52, "shortest_distance_across_A": 2.38, "interface_dipole_eV": -0.25, "alignment": "straddling (type I), with the lower conduction edge in PbSe and the higher valence edge in PbSe"}, "standard_errors": {}, "definitions": {"valence_offset_eV": "The film's valence edge less the substrate's.", "conduction_offset_eV": "The film's conduction edge less the substrate's.", "work_of_separation_J_per_m2": "The energy to part the interface into two relaxed slabs, with the film still strained.", "shortest_distance_across_A": "The shortest distance between an atom of the substrate and one of the film.", "interface_dipole_eV": "How far joining raises the film's levels against the substrate's, from where a common vacuum level puts them."}, "search": ["the learned potential PET-MAD, with D3's dispersion, relaxed 32 placings, and has a work of separation of 0.57 J/m² for this one", "PbSe ends, before relaxing and in one cell of its face, in PbSe, PbSe at 2.2 Å", "ScNbO₄ ends, before relaxing and in one cell of its face, in ScNbO₂, O₂ at 0.8 Å, O₂ at 2.0 Å, ScNbO₂ at 2.7 Å"], "other_endings": [], "bonding": "shortest distance across 2.38 Å (O–Pb, the film's atom first); contacts within 1.17 times their covalent radii and 0.7 Å of both atoms' shortest: O–Pb 1.2 per nm² at 2.38 Å, Sc–Se 1.2 per nm² at 2.70 Å, Nb–Se 1.2 per nm² at 2.78 Å, Sc–Pb 1.2 per nm² at 3.40 Å", "structure": {"cell_A": [[4.345, 6.145, 0.0], [-8.69, 6.145, 0.0], [0.0, 0.0, 56.0]], "symbols": "Pb Se Pb Se Pb Se Pb Se Pb Se Pb Se Pb Se Pb Se Pb Se Pb Se Pb Se Pb Se Pb Se Pb Se Pb Se Pb Se Pb Se Pb Se Pb Se Pb Se Pb Se Pb Se Pb Se Pb Se Pb Se Pb Se Pb Se Pb Se Pb Se Pb Se Pb Se Pb Se Pb Se O O Sc Nb O O O O Nb Sc O O O O Sc Nb O O O O Nb Sc O O O O Sc Nb O O O O Nb Sc O O O O Sc Nb O O O O Nb Sc O O O O Sc Nb O O O O Nb Sc O O O O Sc Nb O O O O Nb Sc O O O O Sc Nb O O O O Nb Sc O O O O Sc Nb O O O O Nb Sc O O O O Sc Nb O O O O Nb Sc O O O O Sc Nb O O O O Nb Sc O O", "substrate_atoms": 66, "positions_from_the_learned_potential_A": [[-4.34, 6.34, 7.38], [-4.35, 9.13, 7.34], [-2.18, 9.23, 9.28], [-2.17, 6.14, 9.31], [-4.34, 6.17, 11.69], [-4.34, 9.18, 11.69], [-2.17, 9.22, 13.77], [-2.17, 6.14, 13.77], [-4.35, 6.14, 15.94], [-4.35, 9.22, 15.94], [-2.17, 9.22, 18.12], [-2.17, 6.14, 18.12], [-4.35, 6.14, 20.29], [-4.35, 9.22, 20.29], [-2.17, 9.22, 22.46], [-2.17, 6.14, 22.46], [-4.42, 6.19, 24.65], [-4.46, 9.22, 24.62], [-2.12, 9.3, 26.85], [-2.11, 6.14, 26.75], [-4.36, 6.27, 28.8], [-4.27, 9.18, 28.79], [0.0, 0.2, 7.38], [-0.0, 2.99, 7.34], [2.17, 3.08, 9.28], [-6.52, 6.14, 9.31], [0.0, 0.03, 11.69], [0.0, 3.04, 11.69], [2.17, 3.07, 13.77], [-6.52, 6.14, 13.77], [0.0, 0.0, 15.94], [0.0, 3.07, 15.94], [2.17, 3.07, 18.12], [-6.52, 6.14, 18.12], [0.0, 0.0, 20.29], [0.0, 3.07, 20.29], [2.17, 3.07, 22.46], [-6.52, 6.14, 22.46], [-0.03, 0.04, 24.66], [0.03, 3.04, 24.56], [2.15, 3.05, 26.91], [-6.5, 6.18, 26.87], [3.83, 6.39, 29.59], [-0.22, 2.94, 29.07], [0.0, 6.34, 7.38], [-0.0, 9.13, 7.34], [-2.18, 3.08, 9.28], [2.17, 6.14, 9.31], [0.0, 6.17, 11.69], [0.0, 9.18, 11.69], [-2.17, 3.07, 13.77], [2.17, 6.14, 13.77], [0.0, 6.14, 15.94], [-4.35, 3.07, 15.94], [-2.17, 3.07, 18.12], [2.17, 6.14, 18.12], [0.0, 6.14, 20.29], [-4.35, 3.07, 20.29], [-2.17, 3.07, 22.46], [2.17, 6.14, 22.46], [-0.0, 6.15, 24.61], [0.01, 9.21, 24.51], [-2.25, 3.04, 26.89], [2.11, 6.12, 26.94], [-0.09, 6.38, 28.76], [-0.03, 9.19, 28.81], [0.09, 1.82, 48.59], [2.82, 4.86, 48.66], [1.38, 3.42, 48.02], [3.87, 6.27, 47.95], [-7.54, 5.58, 47.53], [-4.12, 7.95, 47.41], [2.91, 6.58, 46.35], [-6.59, 8.71, 46.35], [-4.61, 8.43, 45.69], [-6.77, 5.24, 45.71], [-4.32, 10.27, 45.52], [-4.94, 6.19, 45.5], [1.3, 4.69, 44.73], [-7.98, 6.74, 44.73], [3.18, 5.56, 44.48], [0.98, 2.44, 44.57], [-5.77, 8.41, 43.96], [-2.07, 10.44, 43.84], [0.36, 2.85, 42.83], [-4.67, 11.04, 42.72], [-2.7, 10.9, 42.12], [-4.89, 7.76, 42.18], [-6.76, 6.6, 41.97], [-3.03, 8.68, 41.94], [-1.16, 1.01, 41.16], [-6.12, 9.22, 41.13], [0.71, 1.92, 40.92], [2.87, 4.92, 40.98], [-3.86, 10.93, 40.38], [-4.54, 6.83, 40.28], [2.22, 5.39, 39.25], [-7.15, 7.44, 39.14], [-5.18, 7.3, 38.54], [-3.02, 10.3, 38.6], [-4.89, 9.14, 38.39], [-5.5, 5.07, 38.37], [0.71, 3.55, 37.58], [-4.25, 11.76, 37.55], [2.58, 4.46, 37.34], [0.39, 1.32, 37.4], [-6.33, 7.32, 36.8], [-2.67, 9.37, 36.7], [-0.26, 1.78, 35.66], [-5.28, 9.99, 35.51], [-3.28, 9.76, 34.94], [-5.45, 6.62, 35.09], [-7.4, 5.47, 34.68], [-3.61, 7.57, 34.8], [2.41, 6.13, 33.77], [-6.67, 7.97, 33.9], [-0.02, 0.82, 33.83], [2.29, 3.68, 33.81], [-4.43, 9.64, 33.17], [-5.1, 5.63, 33.26], [1.94, 4.12, 32.05], [-8.09, 6.55, 31.96], [-6.34, 5.9, 31.87], [-3.74, 8.89, 31.44], [-5.38, 7.1, 30.86], [-2.34, 10.39, 31.14], [-4.25, 4.9, 48.59], [-1.53, 7.94, 48.66], [-2.96, 6.5, 48.02], [-0.48, 9.35, 47.95], [-3.2, 2.51, 47.53], [0.22, 4.88, 47.41], [-1.43, 9.66, 46.35], [-2.24, 5.64, 46.35], [-0.27, 5.35, 45.69], [-2.42, 2.16, 45.71], [0.03, 7.2, 45.52], [-0.59, 3.12, 45.5], [-3.05, 7.76, 44.73], [-3.63, 3.67, 44.73], [-1.17, 8.63, 44.48], [-3.37, 5.51, 44.57], [-1.42, 5.33, 43.96], [2.28, 7.37, 43.84], [-3.99, 5.92, 42.83], [-0.33, 7.97, 42.72], [1.64, 7.83, 42.12], [-0.55, 4.68, 42.18], [-2.41, 3.53, 41.97], [1.32, 5.6, 41.94], [-5.5, 4.08, 41.16], [-1.77, 6.15, 41.13], [-3.64, 4.99, 40.92], [-1.48, 7.99, 40.98], [0.49, 7.85, 40.38], [-0.2, 3.76, 40.28], [-2.12, 8.46, 39.25], [-2.8, 4.37, 39.14], [-0.84, 4.22, 38.54], [1.32, 7.23, 38.6], [-0.55, 6.07, 38.39], [-1.16, 2.0, 38.37], [-3.63, 6.62, 37.58], [0.1, 8.69, 37.55], [-1.77, 7.54, 37.34], [-3.95, 4.39, 37.4], [-1.99, 4.25, 36.8], [1.67, 6.3, 36.7], [-4.58, 4.8, 35.66], [-0.91, 6.87, 35.58], [0.97, 6.78, 35.03], [-1.13, 3.63, 35.05], [-2.98, 2.45, 34.84], [0.72, 4.49, 34.69], [-1.73, 9.12, 33.99], [-2.32, 5.06, 34.0], [-4.16, 3.87, 33.77], [-2.08, 6.91, 33.74], [-0.14, 6.91, 33.24], [-0.79, 2.64, 33.12], [-2.71, 7.34, 32.05], [-3.28, 3.57, 31.94], [-1.56, 3.18, 31.5], [1.06, 5.92, 31.95], [-0.71, 4.83, 31.38], [2.17, 7.27, 30.93]], "relaxed_positions_A": [[-4.34, 6.34, 7.38], [-4.35, 9.13, 7.34], [-2.18, 9.23, 9.28], [-2.17, 6.14, 9.31], [-4.34, 6.17, 11.69], [-4.34, 9.18, 11.69], [-2.17, 9.22, 13.77], [-2.17, 6.14, 13.77], [-4.35, 6.14, 15.94], [-4.35, 9.22, 15.94], [-2.17, 9.22, 18.12], [-2.17, 6.14, 18.12], [-4.35, 6.14, 20.29], [-4.35, 9.22, 20.29], [-2.17, 9.22, 22.46], [-2.17, 6.14, 22.46], [-4.42, 6.2, 24.6], [-4.44, 9.21, 24.63], [-2.11, 9.35, 26.83], [-2.09, 6.16, 26.74], [-4.35, 6.29, 28.72], [-4.29, 9.2, 28.77], [0.0, 0.2, 7.38], [-0.0, 2.99, 7.34], [2.17, 3.08, 9.28], [-6.52, 6.14, 9.31], [0.0, 0.03, 11.69], [0.0, 3.04, 11.69], [2.17, 3.07, 13.77], [-6.52, 6.14, 13.77], [0.0, 0.0, 15.94], [0.0, 3.07, 15.94], [2.17, 3.07, 18.12], [-6.52, 6.14, 18.12], [0.0, 0.0, 20.29], [0.0, 3.07, 20.29], [2.17, 3.07, 22.46], [-6.52, 6.14, 22.46], [-0.02, 0.06, 24.6], [0.02, 3.04, 24.58], [2.13, 3.07, 26.86], [-6.55, 6.19, 26.9], [3.83, 6.39, 29.45], [-0.2, 2.97, 29.07], [0.0, 6.34, 7.38], [-0.0, 9.13, 7.34], [-2.18, 3.08, 9.28], [2.17, 6.14, 9.31], [0.0, 6.17, 11.69], [0.0, 9.18, 11.69], [-2.17, 3.07, 13.77], [2.17, 6.14, 13.77], [0.0, 6.14, 15.94], [-4.35, 3.07, 15.94], [-2.17, 3.07, 18.12], [2.17, 6.14, 18.12], [0.0, 6.14, 20.29], [-4.35, 3.07, 20.29], [-2.17, 3.07, 22.46], [2.17, 6.14, 22.46], [-0.01, 6.18, 24.55], [0.02, 9.2, 24.54], [-2.23, 3.08, 26.88], [2.12, 6.13, 26.95], [-0.11, 6.43, 28.74], [-0.02, 9.23, 28.82], [0.12, 1.82, 48.61], [2.84, 4.86, 48.68], [1.41, 3.42, 48.03], [3.89, 6.27, 47.97], [-7.52, 5.58, 47.55], [-4.1, 7.95, 47.42], [2.94, 6.58, 46.37], [-6.56, 8.71, 46.36], [-4.59, 8.42, 45.7], [-6.74, 5.24, 45.73], [-4.3, 10.27, 45.53], [-4.91, 6.19, 45.51], [1.32, 4.69, 44.75], [-7.95, 6.74, 44.75], [3.2, 5.56, 44.5], [1.0, 2.44, 44.59], [-5.74, 8.41, 43.98], [-2.04, 10.44, 43.86], [0.38, 2.85, 42.84], [-4.65, 11.04, 42.74], [-2.68, 10.9, 42.14], [-4.87, 7.76, 42.19], [-6.74, 6.6, 41.98], [-3.0, 8.67, 41.96], [-1.13, 1.0, 41.17], [-6.09, 9.22, 41.15], [0.73, 1.92, 40.94], [2.89, 4.92, 41.0], [-3.83, 10.92, 40.4], [-4.52, 6.83, 40.29], [2.25, 5.39, 39.26], [-7.12, 7.44, 39.16], [-5.16, 7.29, 38.56], [-3.0, 10.3, 38.62], [-4.87, 9.14, 38.4], [-5.48, 5.07, 38.38], [0.74, 3.55, 37.59], [-4.23, 11.76, 37.57], [2.6, 4.46, 37.36], [0.41, 1.32, 37.42], [-6.31, 7.32, 36.82], [-2.65, 9.37, 36.72], [-0.24, 1.77, 35.69], [-5.26, 9.99, 35.55], [-3.28, 9.75, 34.95], [-5.44, 6.62, 35.08], [-7.39, 5.45, 34.75], [-3.61, 7.56, 34.81], [2.43, 6.11, 33.81], [-6.66, 7.99, 33.96], [-0.0, 0.81, 33.83], [2.3, 3.69, 33.82], [-4.42, 9.64, 33.19], [-5.13, 5.6, 33.27], [1.95, 4.12, 32.07], [-8.02, 6.52, 32.01], [-6.3, 5.87, 31.81], [-3.79, 8.87, 31.4], [-5.33, 7.12, 30.87], [-2.35, 10.35, 31.11], [-4.23, 4.89, 48.61], [-1.5, 7.93, 48.68], [-2.94, 6.49, 48.03], [-0.46, 9.34, 47.97], [-3.17, 2.51, 47.55], [0.25, 4.88, 47.42], [-1.41, 9.65, 46.37], [-2.22, 5.64, 46.36], [-0.25, 5.35, 45.7], [-2.4, 2.16, 45.73], [0.05, 7.2, 45.53], [-0.57, 3.12, 45.51], [-3.02, 7.76, 44.75], [-3.61, 3.67, 44.75], [-1.14, 8.63, 44.5], [-3.34, 5.51, 44.59], [-1.4, 5.33, 43.98], [2.3, 7.37, 43.86], [-3.97, 5.92, 42.84], [-0.3, 7.97, 42.74], [1.66, 7.83, 42.14], [-0.52, 4.68, 42.19], [-2.39, 3.53, 41.98], [1.34, 5.6, 41.96], [-5.48, 4.08, 41.17], [-1.75, 6.15, 41.15], [-3.61, 4.99, 40.94], [-1.45, 7.99, 41.0], [0.51, 7.85, 40.4], [-0.17, 3.76, 40.29], [-2.1, 8.46, 39.26], [-2.78, 4.37, 39.16], [-0.81, 4.22, 38.56], [1.34, 7.22, 38.62], [-0.52, 6.07, 38.4], [-1.14, 2.0, 38.38], [-3.61, 6.62, 37.59], [0.12, 8.69, 37.57], [-1.74, 7.53, 37.36], [-3.93, 4.39, 37.42], [-1.97, 4.25, 36.82], [1.7, 6.3, 36.72], [-4.56, 4.81, 35.69], [-0.89, 6.87, 35.61], [0.98, 6.77, 35.03], [-1.12, 3.63, 35.04], [-2.98, 2.44, 34.86], [0.73, 4.49, 34.73], [-1.71, 9.11, 34.02], [-2.32, 5.07, 34.03], [-4.15, 3.86, 33.77], [-2.07, 6.91, 33.74], [-0.12, 6.88, 33.25], [-0.78, 2.61, 33.14], [-2.71, 7.35, 32.07], [-3.26, 3.52, 31.97], [-1.55, 3.13, 31.5], [1.05, 5.91, 31.9], [-0.71, 4.79, 31.41], [2.22, 7.26, 30.96]], "largest_force_eV_per_A": 0.019}, "notes_on_the_results": {"warnings": ["Spin–orbit coupling may close or invert PbSe's gap, so its edges may be out by a few tenths of an eV.", "The comparison with measurements had no search of the whole zone, and took every spin–orbit shift from r²SCAN, so it doesn't test how the edges of PbSe are found here."]}, "run_times": ["structure search with the learned potential PET-MAD and D3 (186 atoms): 375 s on 16 vCPUs (Intel Xeon).", "r²SCAN+rVV10 potentials and edges of a bulk crystal in our DFT code, 2 runs (2 to 12 atoms): 4 to 5 s each on 16 vCPUs (AMD EPYC).", "HSE06 band edges of a bulk crystal in our DFT code, 2 runs (2 to 12 atoms): 6 to 7 s each on 16 vCPUs (AMD EPYC).", "r²SCAN+rVV10 relaxation of a slab in our DFT code, 3 runs (66 to 186 atoms): 54 to 901 s each on 16 vCPUs (AMD EPYC).", "r²SCAN+rVV10 single point of a slab in our DFT code, 3 runs (66 to 186 atoms): 52 to 533 s each on 16 vCPUs (AMD EPYC, Intel Xeon).", "HSE06 band edges of PbSe, at listed points and over the zone, in our DFT code (2 atoms): 9 s on 16 vCPUs (Intel Xeon).", "HSE06 band edges of PbSe over the zone, without and with spin–orbit coupling, each started from r²SCAN, in our DFT code (2 atoms): 41 s on 16 vCPUs (Intel Xeon).", "HSE06 band edges of ScNbO₄, at listed points and over the zone, in our DFT code (12 atoms): 12 s on 16 vCPUs (AMD EPYC)."]}